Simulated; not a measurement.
{"material": "amorphous Si₆₉Y₃₁ oxide", "family": "silicate, aluminate and oxynitride glasses", "design": {"Al": 0, "Mg": 0, "Sr": 0, "La": 0, "Y": 31, "Sc": 0, "Ta": 0, "Ti": 0, "nitrogen": 0}, "nominal_atomic_percent": {"Si": 24.25, "Y": 10.9, "O": 64.85}, "method": "One small cell of this glass, which a learned potential quenched from the melt. r²SCAN in the DFT code relaxed the atoms without spin, in a cell whose volume the potential had set, and HSE06 was run on the result. A gap lies between a cell's highest filled and lowest empty levels at Γ, so tail and defect states count. The formation energy is from the elements' crystals and O₂ and N₂ molecules, with no correction. The quench is many orders of magnitude faster than any real melt's, and the glass has no hydrogen or pores, so a deposited film may be denser or lighter. This composition may crystallise or unmix when it is really melted.", "check_against_measurements": "None of these values has been checked against measurements.", "atoms_in_the_cell": {"O": 50, "Si": 19, "Y": 8}, "shows_crystalline_order": false, "formation_energy_ev_per_atom": -3.164, "r2scan_gap_ev": 5.098, "hse06_gap_ev": 6.165, "relaxation": {"converged": true, "steps": 8, "energy_change_ev": -0.118, "largest_force_left_ev_per_angstrom": 0.016}, "structure_from_the_learned_potential": {"cubic_cell_side_angstrom": 10.325, "positions_angstrom": {"O": [[9.208, 8.041, 4.177], [0.771, 2.807, 6.881], [8.952, 1.435, 1.003], [7.393, 9.631, 2.806], [7.937, 5.106, 10.186], [2.923, 9.803, 9.622], [9.465, 1.549, 8.419], [1.35, 8.744, 5.266], [5.825, 5.64, 3.966], [9.656, 7.106, 9.523], [0.579, 4.966, 2.058], [2.762, 3.787, 1.156], [0.05, 0.382, 6.185], [6.465, 4.78, 6.422], [3.929, 0.579, 1.653], [0.817, 6.295, 4.459], [4.089, 7.244, 8.278], [2.331, 0.006, 7.258], [8.601, 2.256, 5.903], [0.416, 3.394, 10.202], [7.142, 3.29, 3.814], [4.993, 10.049, 7.758], [9.85, 7.096, 6.454], [5.508, 2.719, 7.593], [9.555, 2.526, 3.416], [7.482, 6.827, 8.128], [2.723, 6.175, 2.871], [4.558, 5.976, 1.145], [9.101, 4.651, 4.989], [4.911, 3.643, 2.434], [7.867, 9.164, 9.83], [9.254, 8.231, 1.554], [6.309, 7.762, 5.493], [0.306, 9.375, 9.892], [1.127, 1.53, 1.756], [3.693, 1.705, 9.009], [4.804, 3.343, 5.027], [5.286, 9.157, 0.213], [3.059, 8.224, 1.208], [9.909, 10.273, 3.08], [9.247, 4.867, 7.992], [4.887, 3.862, 9.995], [1.93, 6.403, 7.304], [3.895, 4.716, 7.149], [3.905, 6.771, 5.548], [2.355, 0.818, 4.688], [6.448, 1.863, 9.869], [1.794, 5.773, 10.164], [4.705, 7.792, 3.215], [1.915, 3.95, 4.128]], "Si": [[5.196, 7.062, 4.597], [5.144, 2.505, 9.14], [5.715, 4.02, 3.841], [9.932, 1.391, 2.338], [1.491, 5.286, 3.376], [5.172, 3.895, 6.562], [3.587, 0.23, 8.246], [3.533, 6.309, 7.07], [0.181, 7.66, 5.111], [3.822, 9.619, 0.723], [3.789, 7.059, 2.101], [4.302, 4.376, 1.064], [8.563, 5.964, 8.987], [1.564, 10.29, 5.767], [1.306, 4.501, 0.653], [9.872, 1.778, 6.845], [9.291, 8.539, 10.276], [8.865, 9.037, 2.93], [8.599, 3.188, 4.555]], "Y": [[6.002, 8.345, 8.551], [1.77, 7.598, 9.214], [2.828, 2.121, 3.111], [0.573, 4.876, 6.428], [7.839, 6.294, 5.963], [8.504, 3.111, 9.699], [6.852, 0.199, 0.958], [0.907, 1.195, 9.854]]}}, "structure_relaxed_by_dft": {"cubic_cell_side_angstrom": 10.325, "positions_angstrom": {"O": [[9.259, 8.025, 4.188], [0.76, 2.78, 6.841], [8.933, 1.423, 1.029], [7.434, 9.522, 2.762], [7.898, 5.126, 10.156], [2.923, 9.8, 9.622], [9.454, 1.563, 8.415], [1.387, 8.742, 5.301], [5.81, 5.659, 3.932], [9.648, 7.106, 9.512], [0.551, 4.957, 2.069], [2.736, 3.801, 1.203], [0.014, 0.355, 6.192], [6.512, 4.784, 6.372], [3.92, 0.554, 1.66], [0.86, 6.277, 4.491], [4.099, 7.273, 8.259], [2.317, 0.037, 7.278], [8.581, 2.251, 5.897], [0.414, 3.395, 10.207], [7.144, 3.306, 3.797], [4.993, 10.061, 7.767], [9.871, 7.086, 6.466], [5.533, 2.75, 7.605], [9.556, 2.521, 3.428], [7.495, 6.844, 8.076], [2.719, 6.144, 2.851], [4.549, 5.98, 1.143], [9.121, 4.645, 4.993], [4.914, 3.641, 2.429], [7.872, 9.146, 9.899], [9.38, 8.207, 1.563], [6.315, 7.786, 5.432], [0.303, 9.38, 9.87], [1.113, 1.532, 1.763], [3.68, 1.713, 8.997], [4.806, 3.374, 5.02], [5.283, 9.148, 0.219], [3.049, 8.213, 1.193], [9.911, 10.277, 3.099], [9.267, 4.842, 8.03], [4.825, 3.873, 9.992], [1.95, 6.396, 7.31], [3.939, 4.744, 7.15], [3.914, 6.781, 5.542], [2.313, 0.832, 4.713], [6.414, 1.888, 9.896], [1.765, 5.767, 10.165], [4.677, 7.815, 3.2], [1.915, 3.928, 4.12]], "Si": [[5.185, 7.083, 4.574], [5.127, 2.522, 9.144], [5.715, 4.047, 3.833], [9.924, 1.384, 2.351], [1.475, 5.265, 3.377], [5.212, 3.927, 6.548], [3.593, 0.233, 8.253], [3.545, 6.325, 7.061], [0.225, 7.643, 5.134], [3.817, 9.603, 0.721], [3.769, 7.053, 2.102], [4.273, 4.384, 1.079], [8.549, 5.97, 8.957], [1.538, 10.296, 5.789], [1.283, 4.506, 0.674], [9.846, 1.769, 6.833], [9.311, 8.521, 10.296], [8.925, 9.0, 2.92], [8.597, 3.193, 4.558]], "Y": [[6.019, 8.355, 8.566], [1.765, 7.584, 9.191], [2.813, 2.099, 3.132], [0.564, 4.85, 6.453], [7.857, 6.346, 5.891], [8.494, 3.133, 9.71], [6.84, 0.196, 1.004], [0.882, 1.195, 9.832]]}}, "run_times": ["a learned potential's quench at 7 K/ps in LAMMPS, 4 melts to a run, 4 runs (401 atoms): 2,672 to 4,375 s each on 4 vCPUs (AMD EPYC, Intel Xeon).", "a learned potential's quench of 6 small cells in LAMMPS (77 atoms): 203 s on 4 vCPUs (AMD EPYC).", "r²SCAN relaxation, 6 runs (77 to 82 atoms): 30 to 99 s each on 16 vCPUs (AMD EPYC, Intel Xeon).", "r²SCAN single point, 6 runs (77 to 82 atoms): 4 to 7 s each on 16 vCPUs (AMD EPYC, Intel Xeon).", "HSE06 single point, 6 runs (77 to 82 atoms): 12 to 34 s each on 16 vCPUs (AMD EPYC, Intel Xeon)."]}